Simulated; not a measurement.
{"series": "Ordered monolayers: R = undec-10-enyl; bare TiN(100); 4.48 molecules per nm²", "what_changes": "the head", "about": "These values are gathered from the members' own records, and the series may have further members that aren't given here. A pair of members is compared in the methods that have both. The methods disagree on it if two put it in opposite orders, each by more than any stated margin, and it's otherwise too close to tell if one is within that margin. Signs are counted likewise. A percentage is null where the mean size is within the margin. Agreement between methods doesn't show that they're right.", "quantities": [{"quantity": "the energy of the equation, per molecule, in eV", "methods_and_checks": ["Plane-wave PAW DFT in VASP 6.6.1, at 0 K with no vibrations. rev-vdW-DF2 relaxed the structures, and r²SCAN+rVV10, optB88-vdW and BEEF-vdW are single points on those. These calculations missed our marks against measured monolayers, as their changes of work function are off by 69 to 87%, mostly too negative, and their energies are unchecked. A second, harder search of 55 random layers found a packing over 0.1 eV lower for 3 of them, by up to 0.3 eV (16%). It moved their changes of work function, which depend strongly on the packing, by about 0.14 eV (12%) on average, and by up to 1.6 eV."], "members": [{"member": "R–COOH → RCOO* + ½ H₂", "rev-vdW-DF2": -3.13, "r²SCAN+rVV10": -3.4, "optB88-vdW": -3.67, "BEEF-vdW": -2.8}, {"member": "R–PO(OH)₂ → RPO₃H* + ½ H₂", "rev-vdW-DF2": -3.79, "r²SCAN+rVV10": -4.19, "optB88-vdW": -4.38, "BEEF-vdW": -3.04}, {"member": "R–SH → RS* + ½ H₂", "rev-vdW-DF2": -1.98, "r²SCAN+rVV10": -2.15, "optB88-vdW": -2.43, "BEEF-vdW": -1.58}], "agreement": {"margin": 0.1, "all methods": {"on_each_member's_sign": {"agree": 3, "disagree": 0}, "on_each_pair's_order": {"agree": 3, "disagree": 0}}, "r²SCAN+rVV10 against rev-vdW-DF2": {"on_each_member's_sign": {"agree": 3, "disagree": 0}, "on_each_pair's_order": {"agree": 3, "disagree": 0}, "mean_difference": -0.28, "mean_absolute_difference_as_percent_of_the_mean_size": 9.4, "mean_absolute_difference_in_changes_between_members_as_percent_of_their_mean_size": 12.7}, "optB88-vdW against rev-vdW-DF2": {"on_each_member's_sign": {"agree": 3, "disagree": 0}, "on_each_pair's_order": {"agree": 3, "disagree": 0}, "mean_difference": -0.527, "mean_absolute_difference_as_percent_of_the_mean_size": 17.8, "mean_absolute_difference_in_changes_between_members_as_percent_of_their_mean_size": 7.7}, "BEEF-vdW against rev-vdW-DF2": {"on_each_member's_sign": {"agree": 3, "disagree": 0}, "on_each_pair's_order": {"agree": 3, "disagree": 0}, "mean_difference": 0.493, "mean_absolute_difference_as_percent_of_the_mean_size": 16.6, "mean_absolute_difference_in_changes_between_members_as_percent_of_their_mean_size": 23.2}}}, {"quantity": "the change of work function, in eV", "methods_and_checks": ["Plane-wave PAW DFT in VASP 6.6.1, at 0 K with no vibrations. rev-vdW-DF2 relaxed the structures, and r²SCAN+rVV10, optB88-vdW and BEEF-vdW are single points on those. These calculations missed our marks against measured monolayers, as their changes of work function are off by 69 to 87%, mostly too negative, and their energies are unchecked. A second, harder search of 55 random layers found a packing over 0.1 eV lower for 3 of them, by up to 0.3 eV (16%). It moved their changes of work function, which depend strongly on the packing, by about 0.14 eV (12%) on average, and by up to 1.6 eV."], "members": [{"member": "R–COOH → RCOO* + ½ H₂", "rev-vdW-DF2": 0.44, "r²SCAN+rVV10": 0.56, "optB88-vdW": 0.48, "BEEF-vdW": 0.58}, {"member": "R–PO(OH)₂ → RPO₃H* + ½ H₂", "rev-vdW-DF2": 0.7, "r²SCAN+rVV10": 0.86, "optB88-vdW": 0.74, "BEEF-vdW": 0.83}, {"member": "R–SH → RS* + ½ H₂", "rev-vdW-DF2": 1.48, "r²SCAN+rVV10": 1.72, "optB88-vdW": 1.52, "BEEF-vdW": 1.62}], "agreement": {"margin": 0.3, "all methods": {"on_each_member's_sign": {"agree": 3, "disagree": 0}, "on_each_pair's_order": {"agree": 2, "disagree": 0, "too_close_to_tell": 1}}, "r²SCAN+rVV10 against rev-vdW-DF2": {"on_each_member's_sign": {"agree": 3, "disagree": 0}, "on_each_pair's_order": {"agree": 2, "disagree": 0, "too_close_to_tell": 1}, "mean_difference": 0.173, "mean_absolute_difference_as_percent_of_the_mean_size": 19.8, "mean_absolute_difference_in_changes_between_members_as_percent_of_their_mean_size": 11.5}, "optB88-vdW against rev-vdW-DF2": {"on_each_member's_sign": {"agree": 3, "disagree": 0}, "on_each_pair's_order": {"agree": 2, "disagree": 0, "too_close_to_tell": 1}, "mean_difference": 0.04, "mean_absolute_difference_as_percent_of_the_mean_size": 4.6, "mean_absolute_difference_in_changes_between_members_as_percent_of_their_mean_size": 0.0}, "BEEF-vdW against rev-vdW-DF2": {"on_each_member's_sign": {"agree": 3, "disagree": 0}, "on_each_pair's_order": {"agree": 2, "disagree": 0, "too_close_to_tell": 1}, "mean_difference": 0.137, "mean_absolute_difference_as_percent_of_the_mean_size": 15.6, "mean_absolute_difference_in_changes_between_members_as_percent_of_their_mean_size": 1.0}}}]}